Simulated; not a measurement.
{"solid": "Ti3O5", "about": "A crystal that was tested as a rival to conductors in their atomic layer deposition. It may be unstable, or no solid at these temperatures. It was relaxed from 3 structures of databases, of which the lowest goes on, with no shaking. No other forms were searched, so this needn't be the lowest or the usual one.", "method": "Plane-wave PAW DFT, with no Hubbard U or spin–orbit coupling. rev-vdW-DF2 made the structures, and the other functionals are single points on those. Each energy had a search for lower electronic states, and is extrapolated to no smearing. optB88-vdW is close kin to rev-vdW-DF2, so their agreement shows little, and RPBE has no dispersion, which leaves layered and molecular crystals strained or unbound. Every functional's thermal terms come from rev-vdW-DF2's harmonic phonons (by phonopy), at a fixed volume, with no electronic, magnetic or configurational entropy. Melting, sublimation and other changes of phase are ignored.", "lab_check": "This sort of solid hasn't been checked against measurements here.", "formation_in_eV_an_atom": {"from": "solid Ti and O₂ as an ideal gas at 1 bar", "static_energy": {"rev-vdW-DF2": -3.134, "r²SCAN+rVV10": -3.29, "optB88-vdW": -3.228, "RPBE": -2.76}, "agreement_on_that": "The methods agree on the sign, and range over 0.53 eV an atom, or 17% of their mean.", "enthalpy_at_298_K": {"rev-vdW-DF2": -3.124, "r²SCAN+rVV10": -3.281, "optB88-vdW": -3.218, "RPBE": -2.751}, "free_energy_at_200_°C": {"rev-vdW-DF2": -2.837, "r²SCAN+rVV10": -2.993, "optB88-vdW": -2.931, "RPBE": -2.463}, "free_energy_at_300_°C": {"rev-vdW-DF2": -2.778, "r²SCAN+rVV10": -2.934, "optB88-vdW": -2.872, "RPBE": -2.404}, "free_energy_at_400_°C": {"rev-vdW-DF2": -2.719, "r²SCAN+rVV10": -2.875, "optB88-vdW": -2.813, "RPBE": -2.345}}, "in_rev-vdW-DF2": {"space_group": "C2/m (12)", "volume_in_Å³_an_atom": 10.84, "shortest_distances_in_Å": {"O–O": 2.625, "O–Ti": 1.879, "Ti–Ti": 2.676}, "structure": {"cell": {"a_Å": 5.22, "b_Å": 5.22, "c_Å": 9.296, "alpha": 91.001, "beta": 91.001, "gamma": 43.233}, "fractional_positions": "Ti 0.9439 0.9439 0.6398; Ti 0.0561 0.0561 0.3602; Ti 0.8680 0.8680 0.9560; Ti 0.1320 0.1320 0.0440; Ti 0.2209 0.2209 0.7371; Ti 0.7791 0.7791 0.2629; O 0.5866 0.5866 0.3404; O 0.4134 0.4134 0.6596; O 0.6715 0.6715 0.0549; O 0.3285 0.3285 0.9451; O 0.8704 0.8704 0.4430; O 0.1296 0.1296 0.5570; O 0.2436 0.2436 0.2430; O 0.7564 0.7564 0.7570; O 0.0423 0.0423 0.8472; O 0.9577 0.9577 0.1528"}, "other_forms": [{"space_group": "C2/c (15)", "higher_by_eV_an_atom": 0.009}, {"space_group": "Cmcm (63)", "higher_by_eV_an_atom": 0.026}], "phonons": {"atoms_in_the_supercell": 80, "highest_in_cm⁻¹_with_no_LO–TO_splitting": 676, "zero_point_energy_in_eV_an_atom": 0.068, "entropy_at_298_K_in_J/K_a_mole_of_formula_units": 134.3}}, "run_times": ["rev-vdW-DF2 relaxation of a crystal, 3 runs (16 atoms): 8 to 11 s each on 16 vCPUs (AMD EPYC).", "rev-vdW-DF2 single point, with a search for lower electronic states, 3 runs (16 atoms): 20 to 64 s each on 16 vCPUs (AMD EPYC).", "r²SCAN+rVV10 single point, with a search for lower electronic states (16 atoms): 58 s on 16 vCPUs (AMD EPYC).", "optB88-vdW single point, with a search for lower electronic states (16 atoms): 19 s on 16 vCPUs (AMD EPYC).", "RPBE single point, with a search for lower electronic states (16 atoms): 14 s on 16 vCPUs (AMD EPYC).", "rev-vdW-DF2 forces for phonopy's finite displacements, in the DFT code (80 atoms): 290 s on 16 vCPUs (AMD EPYC)."]}